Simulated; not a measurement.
{"property": "segregation of a dopant, solute or vacancy to a planar fault", "host": "ZnTe", "host_structure": "zinc-blende", "fault": "coherent twin boundary on (1 1 1)", "guest": "a vacancy of Te, neutral", "series": ["Guests on sites of Te at the coherent twin boundary on (1 1 1) in zinc-blende ZnTe"], "definition": "A segregation energy is that of the cell with the guest at a site, less that with it at the reference, 8.4 Å from the fault's middle. A negative one means that the fault binds the guest. The twin is a rotated one, which keeps the crystal's polarity. The record is for this charge alone, which needn't be the stable one.", "method": "r²SCAN, with plane waves and PAW, in a fixed periodic cell of 240 sites, in which the faults lie 18 Å apart and the guest 15.0 Å from its images. The learned potential PET-MAD, which knows no charge, relaxed 15 starts, with the guest or its neighbours pushed off each site. r²SCAN relaxed every atom, from each ideal site, shaken and without symmetry. The plane waves faded out smoothly about a cutoff of 360 eV, with Gaussian smearing of 0.01 eV, and energies are taken to zero width. The k-mesh was 2×2×1, shifted off Γ. The DFT code's search for lower electronic states ran on each final structure, and included magnetic ones. HSE06 and PBEsol repeated the main sites as single points on r²SCAN's structures, at 300 and 300 eV. The structures were scaled by 0.992 for PBEsol, which brings the pure host to that functional's own volume. There is no spin–orbit coupling, and no vibration or temperature. Neighbours are listed out to 3.23 Å, or to 1.22 times the nearest one's distance if that is more. Each site was also relaxed from two starts with two of its neighbours drawn together, and from two with three.", "known_errors": "No segregation energy has been checked against a measurement. Wider or longer cells moved ten guests' energies by 0.003 eV (3%) on average, and at most by 0.019. A search with about three times the starts, and harder shakes, changed one of 32 cases drawn at random by over 0.01 eV: an interstitial H, by 0.08. None of those guests had a lone pair.", "doubts": ["Some of these results are doubtful; see the notes after them."], "segregation_energy_on_the_site_nearest_the_fault's_middle_eV": {"r2SCAN": -0.003, "HSE06": -0.003, "PBEsol": -0.006}, "agreement": "Every method is within 0.01 of zero.", "lowest_site_near_the_fault": {"height_ang": -2.22, "segregation_energy_eV": {"r2SCAN": -0.005, "HSE06": 0.001, "PBEsol": 0.002}}, "sites": [{"height_ang": 1.33, "segregation_energy_eV": {"r2SCAN": -0.003, "HSE06": -0.003, "PBEsol": -0.006}, "r2SCAN": {"without_the_guest": {"stacking": "hexagonal", "neighbours_ang": "3 Zn at 2.649, 1 Zn at 2.657", "bader_charge_e": -0.61}, "neighbours_ang": "1 Zn at 1.781, 1 Zn at 2.036, 2 Zn at 3.210", "gap_on_a_mesh_that_misses_the_band_edges_eV": 2.2}}, {"height_ang": -2.22, "segregation_energy_eV": {"r2SCAN": -0.005, "HSE06": 0.001, "PBEsol": 0.002}, "r2SCAN": {"without_the_guest": {"stacking": "cubic", "neighbours_ang": "4 Zn at 2.648", "bader_charge_e": -0.61}, "neighbours_ang": "1 Zn at 1.835, 1 Zn at 2.040, 2 Zn at 3.215", "gap_on_a_mesh_that_misses_the_band_edges_eV": 2.17}}, {"height_ang": 4.86, "segregation_energy_eV": {"r2SCAN": 0.002}, "r2SCAN": {"without_the_guest": {"stacking": "cubic", "neighbours_ang": "4 Zn at 2.647", "bader_charge_e": -0.61}, "neighbours_ang": "1 Zn at 1.818, 1 Zn at 2.041, 2 Zn at 3.205", "gap_on_a_mesh_that_misses_the_band_edges_eV": 2.2}}, {"height_ang": -5.75, "segregation_energy_eV": {"r2SCAN": 0.0}, "r2SCAN": {"without_the_guest": {"stacking": "cubic", "neighbours_ang": "4 Zn at 2.648", "bader_charge_e": -0.61}, "neighbours_ang": "1 Zn at 1.831, 1 Zn at 2.010, 2 Zn at 3.205", "gap_on_a_mesh_that_misses_the_band_edges_eV": 2.18}}, {"height_ang": 8.39, "role": "the reference", "stands_at_eV": 0.0, "r2SCAN": {"without_the_guest": {"stacking": "cubic", "neighbours_ang": "4 Zn at 2.648", "bader_charge_e": -0.61}, "neighbours_ang": "1 Zn at 1.835, 1 Zn at 2.003, 2 Zn at 3.204", "gap_on_a_mesh_that_misses_the_band_edges_eV": 2.18}}], "relaxation_volume_at_the_reference_from_the_cell's_pressure_r2SCAN_ang3": -13.5, "clean_fault_r2SCAN": {"energy_mJ_per_m2": 10.8, "expansion_along_the_normal_ang": 0.017, "volume_for_each_site_ang3": 28.6}, "perfect_crystal_r2SCAN": {"space_group": "F-43m (216)", "unstrained_cell_to_which_the_indices_refer": {"a_ang": 6.114, "b_ang": 6.114, "c_ang": 6.114, "alpha": 90.0, "beta": 90.0, "gamma": 90.0}, "bulk_modulus_at_fixed_shape_and_sites_GPa": 50, "unstrained_gap_eV": 1.8}, "structures_r2SCAN": {"about": "The atoms are those nearest the guest, in Å from it, with z along the fault's normal.", "cell_ang": [[12.97, -7.488, 0.0], [0.0, 14.977, 0.0], [0.0, 0.0, 35.335]], "at_a_height_of_1.33_ang": ["Zn -1.542 0.891 -0.002", "Zn -0.268 0.157 -2.013", "Zn 2.624 1.514 1.063", "Zn 0.001 -3.029 1.063", "Te -2.055 1.187 3.243", "Te -0.051 -2.312 -3.390", "Te 1.978 1.201 -3.391", "Te -4.201 0.010 -0.038", "Te -2.109 3.635 -0.038", "Te 0.024 -2.501 3.580", "Te 2.179 1.230 3.580", "Te 4.369 -0.040 -0.017", "Te 2.219 -3.763 -0.017", "Te -2.208 -3.775 -0.018", "Te 2.166 3.800 -0.018", "Te -2.222 1.284 -3.577"], "at_the_reference": ["Zn -1.588 0.917 0.058", "Zn -0.326 0.189 -1.967", "Zn 2.619 1.509 1.060", "Zn 0.003 -3.023 1.060", "Te 1.933 -1.115 -3.330", "Te -2.055 1.187 3.231", "Te -4.225 0.013 -0.026", "Te -2.124 3.653 -0.026", "Te -2.163 -1.198 -3.491", "Te -0.043 2.473 -3.491", "Te 2.159 3.788 -0.032", "Te -2.201 -3.764 -0.032", "Te 2.177 1.231 3.578", "Te 0.023 -2.500 3.578", "Te 4.372 -0.035 -0.016", "Te 2.216 -3.768 -0.016"]}, "notes_on_the_results": {"doubts": ["In these narrow cells the rebonded form of such a vacancy differs by up to 0.06 eV in r²SCAN between directions that are alike in the perfect crystal. By an estimate that shifts a site's energy by up to about 0.025 eV, which can be over 100% of it."]}, "run_times": ["r²SCAN relaxation of the perfect crystal, in the DFT code (2 atoms): 9 s on 8 vCPUs (AMD EPYC).", "r²SCAN relaxation of a fault, with single points of it and of the perfect crystal, in the DFT code (20 atoms): 104 s on 16 vCPUs (Intel Xeon).", "a search of a guest's sites and forms on the learned potential PET-MAD (240 atoms): 70 s on 16 vCPUs (AMD EPYC).", "r²SCAN runs of the wide cell without a guest, in the DFT code, 2 runs (240 atoms): 120 to 395 s each on 16 vCPUs (AMD EPYC, Intel Xeon).", "r²SCAN relaxation and single point of a guest at one site, in the DFT code, 24 runs (239 atoms): 1,321 to 4,433 s each on 16 vCPUs (AMD EPYC, AMD EPYC 9755, Intel Xeon).", "r²SCAN relaxation and single point of a guest at one site, in the DFT code (239 atoms): 36 s on one H100.", "HSE06 single points on r²SCAN's structures, in the DFT code (239 atoms): 116 s on one H100.", "PBEsol search for the perfect crystal's volume, in the DFT code (2 atoms): 5 s on 8 vCPUs (AMD EPYC).", "PBEsol single points on r²SCAN's structures, in the DFT code, 3 runs (239 atoms): 444 to 632 s each on 16 vCPUs (AMD EPYC 9755, Intel Xeon)."]}